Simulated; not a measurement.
{"title": "Diffusion of Ar through Ru, as an interstitial", "series": ["Ar in elemental metals, between the sites", "Light impurities in Ru, between the sites"], "method": "Plane-wave PAW DFT in VASP 6.6.1, in a neutral periodic cell of the ideal crystal, of fixed size, with no spin–orbit coupling. The supercells have no spin, though PBEsol tested the guest's main structures for a moment. The learned potentials PET-OMat-S 1.0 and PET-MAD-S 1.6 proposed structures and shaped the optimiser's steps, and give none of the values. r²SCAN relaxed them with quicker settings: a coarse 3×3×2 k-mesh, a smearing of 0.2 eV, a cutoff of 400 eV, and softer PAW datasets, some with fewer semicore shells. Those also gave the guest's force constants, by central differences with the host held still. Its final energies are single points at 500 eV, with the recommended or harder datasets, on a 6×6×5 mesh in the coarse mesh's density (Harris's energy), extrapolated from a smearing of 0.1 eV to none. For those each structure was given any symmetry that it had within 0.1 Å, and stretched to those datasets' lattice, which was relaxed at 800 eV. r²SCAN+rVV10, PBEsol and RPBE gave single points at those structures on the coarse mesh, stretched to each one's own lattice (for r²SCAN+rVV10 only to first order, by the pressure), and take r²SCAN's correction for the mesh and its force constants. Each relaxed its own gases and elements.", "search": "Between them the potentials found 7 forms and tried 81 paths. r²SCAN's runs on those that could matter numbered 7 for single points, 1 for relaxations and 4 for searches for saddles. Each new saddle that converged was followed down to its ends. Twenty random cases were searched again, harder and from another seed but with the same potentials. They gave no path that was over 0.02 eV (1%) lower. The guest may push out a host atom that stays near, but the crystal has no other defect. In a real film, grain boundaries are often much faster than the lattice.", "definitions": "A migration barrier is the highest saddle of the lowest path found on which the guest can travel without end in those directions, over its lowest form. Directions are on the conventional cell's three axes. The diffusivity is a lone interstitial's, from harmonic transition-state theory for each hop found, summed over the crystal's network of them. It counts only the guest's own vibrations, and leaves out the host's, tunnelling, recrossing, expansion, melting and changes of phase. The theory fails where a barrier is under a few kT, and an error of 0.1 eV is 0.75 decades at 400 °C. The activation energy and D₀ are those of the tangent to ln D against 1/kT. The permeability is the interstitials' steady flux times a film's thickness, with 1 bar of each named gas on one side and no guest on the other. It assumes a dilute solution, surfaces in equilibrium with the gases, and that no compound of the guest forms, so under a reactive gas it's only a coefficient, to be scaled down to the guest's real activity. A relaxation volume is the defect's swelling of the crystal at a fixed shape: the rise in the cell's pressure times its volume, over the bulk modulus for an even scaling of the perfect crystal. A free crystal's can differ much where the crystal is anisotropic or its atoms shift under pressure, and a small one even in sign. The strain energy is roughly what the even swelling would release, and hasn't been taken off.", "known_errors": "We found no sound measurement for this sort of guest and host, so these values are unchecked. In tests, a still finer mesh moved barriers by up to 0.04 eV (3%) in eight cases, harder datasets at 600 eV by up to 0.01 eV (1%) in six, and a self-consistent density by as much in five. The fine mesh's own correction can be 0.2 eV (about 10%), so the path that the coarse one chose may not be quite the lowest. The cell's size wasn't tested. Relaxation volumes come from the coarse mesh, and were up to 12% off for five interstitials, and probably about 20% for copper's vacancy, though one doubtful test gave 50%. A hop that seemed to lie well under the highest had only one single point, which can miss its top.", "doubts": ["Some of these results are doubtful; see the notes after them."], "host": {"name": "Ru", "structure": "hexagonal close-packed", "space_group": "P6_3/mmc (194)", "r²SCAN lattice constants, Å": [2.708, 2.708, 4.268], "r²SCAN bulk modulus, under a uniform stretch with no relaxation, GPa": 339, "supercell": "96 sites, about 11 Å or more from their images"}, "traps": "In r²SCAN, a vacancy binds this guest by 8.01 eV. With vacancies in equilibrium, r²SCAN has only about 10^-40 of the guests as interstitials at 400 °C. So a measured diffusivity would be that much lower, unless the guest moves faster with vacancies, which wasn't calculated. Such traps lower the effective diffusivity, but not the steady permeation by interstitials.", "values": {"migration barrier within the (0 0 1) plane, eV": {"static": {"r²SCAN": 0.91, "r²SCAN+rVV10": 0.92, "PBEsol": 0.9, "RPBE": 0.81}, "with zero-point energies": {"r²SCAN": 0.89, "r²SCAN+rVV10": 0.9, "PBEsol": 0.88, "RPBE": 0.79}}, "migration barrier in all three dimensions, eV": {"static": {"r²SCAN": 1.02, "r²SCAN+rVV10": 1.05, "PBEsol": 1.1, "RPBE": 0.95}, "with zero-point energies": {"r²SCAN": 1.0, "r²SCAN+rVV10": 1.03, "PBEsol": 1.08, "RPBE": 0.92}}, "agreement": "r²SCAN, r²SCAN+rVV10, PBEsol and RPBE put the lowest static barrier from 0.81 to 0.92 eV, a spread of 12% of r²SCAN's value.", "diffusivity in the fastest direction": {"direction, in r²SCAN at 400 °C": "within the (0 0 1) plane", "log₁₀ D, with D in m²/s": {"100 °C": {"r²SCAN": -18.7, "r²SCAN+rVV10": -18.9, "PBEsol": -18.6, "RPBE": -17.4}, "400 °C": {"r²SCAN": -13.3, "r²SCAN+rVV10": -13.3, "PBEsol": -13.2, "RPBE": -12.5}, "800 °C": {"r²SCAN": -10.7, "r²SCAN+rVV10": -10.8, "PBEsol": -10.7, "RPBE": -10.2}}, "activation energy at 400 °C, eV": {"r²SCAN": 0.91, "r²SCAN+rVV10": 0.92, "PBEsol": 0.9, "RPBE": 0.81}, "log₁₀ D₀ at 400 °C, with D₀ in m²/s": {"r²SCAN": -6.4, "r²SCAN+rVV10": -6.4, "PBEsol": -6.4, "RPBE": -6.4}}, "diffusivity in the slowest direction": {"direction, in r²SCAN at 400 °C": "along [0 0 1]", "log₁₀ D, with D in m²/s": {"100 °C": {"r²SCAN": -20.0, "r²SCAN+rVV10": -20.4, "PBEsol": -21.0, "RPBE": -18.8}, "400 °C": {"r²SCAN": -13.9, "r²SCAN+rVV10": -14.1, "PBEsol": -14.3, "RPBE": -13.2}, "800 °C": {"r²SCAN": -11.1, "r²SCAN+rVV10": -11.2, "PBEsol": -11.3, "RPBE": -10.7}}, "activation energy at 400 °C, eV": {"r²SCAN": 1.01, "r²SCAN+rVV10": 1.04, "PBEsol": 1.1, "RPBE": 0.92}, "log₁₀ D₀ at 400 °C, with D₀ in m²/s": {"r²SCAN": -6.4, "r²SCAN+rVV10": -6.3, "PBEsol": -6.1, "RPBE": -6.3}}, "log₁₀ of the permeability in the fastest direction, in atoms m⁻¹ s⁻¹": {"under Ar": {"100 °C": {"r²SCAN": -187.8, "r²SCAN+rVV10": -187.7, "PBEsol": -183.5, "RPBE": -185.9}, "400 °C": {"r²SCAN": -97.3, "r²SCAN+rVV10": -97.3, "PBEsol": -94.9, "RPBE": -96.3}, "800 °C": {"r²SCAN": -55.4, "r²SCAN+rVV10": -55.3, "PBEsol": -53.8, "RPBE": -54.7}}}}, "the lowest form, in r²SCAN": {"form": "The guest lies 1.49 Å from the nearest site, which is one of Ru.", "guest's nearest atoms' distances, Å": {"Ru": [2.08, 2.1, 2.1, 2.1]}, "guest's Bader charge, e": -0.27, "guest's Bader volume, Å³": 10.7, "quanta of the guest's vibrations, meV": [50, 50, 57], "relaxation volume, Å³": 23.3, "strain energy of the fixed cell, eV": 0.44, "atoms around the guest (x y z from it, Å)": "Ru 0.00 0.00 -2.08; Ru 1.68 -0.97 0.82; Ru -1.68 -0.97 0.82; Ru 0.00 1.93 0.82; Ru 0.00 0.00 2.80; Ru 2.72 -0.02 -1.53; Ru -2.72 -0.02 -1.53; Ru -1.35 2.36 -1.53; Ru 1.35 2.36 -1.53; Ru 1.37 -2.35 -1.53; Ru -1.37 -2.35 -1.53; Ru 2.70 1.56 0.64; Ru -2.70 1.56 0.64; Ru 0.00 -3.12 0.64"}, "the highest saddle for travel within the (0 0 1) plane, in r²SCAN": {"on a hop in which": "the guest moves 1.6 Å", "form": "The guest lies 1.51 Å from the nearest site, which is one of Ru.", "guest's nearest atoms' distances, Å": {"Ru": [2.08, 2.08, 2.09, 2.55, 2.55, 2.57, 2.59]}, "guest's Bader charge, e": -0.34, "guest's Bader volume, Å³": 10.7, "quanta of the guest's vibrations across the path, meV": [58, 60], "relaxation volume, Å³": 23.6, "strain energy of the fixed cell, eV": 0.46, "atoms around the guest (x y z from it, Å)": "Ru -0.94 -1.48 1.12; Ru 0.81 1.55 1.12; Ru 0.85 -0.49 -1.84; Ru -2.11 -0.42 -1.37; Ru -0.69 2.04 -1.37; Ru 2.09 -1.21 0.87; Ru -2.11 1.22 0.88; Ru 0.66 -0.38 2.98; Ru 2.02 1.95 -1.31; Ru -0.68 -2.73 -1.31"}, "the highest saddle for travel in all three dimensions, in r²SCAN": {"on a hop in which": "the guest moves 1.27 Å", "form": "The guest lies 1.56 Å from the nearest site, which is one of Ru.", "guest's nearest atoms' distances, Å": {"Ru": [2.08, 2.08, 2.08, 2.36, 2.36]}, "guest's Bader charge, e": -0.29, "guest's Bader volume, Å³": 10.9, "quanta of the guest's vibrations across the path, meV": [57, 57], "relaxation volume, Å³": 24.6, "strain energy of the fixed cell, eV": 0.49, "atoms around the guest (x y z from it, Å)": "Ru 1.80 -1.04 0.00; Ru -1.80 -1.04 0.00; Ru 0.00 2.08 0.00; Ru 0.00 0.00 -2.36; Ru 0.00 0.00 2.36; Ru 2.70 1.56 0.00; Ru -2.70 1.56 0.00; Ru 0.00 -3.12 0.00"}, "path": {"about": "These hops can be repeated without end, with any steps between forms that differ by under 0.35 Å, which are taken to have no barrier and aren't listed. Energies here are r²SCAN's with the quicker settings, which can be 0.1 eV or more off, over form A, which is the lowest. A form with no energy wasn't fully relaxed in DFT, and its shape may be a learned potential's.", "forms": {"A": {"energy, eV": 0.0, "form": "The guest lies 1.49 Å from the nearest site, which is one of Ru.", "guest's nearest atoms' distances, Å": {"Ru": [2.08, 2.1, 2.1, 2.1]}}, "B": {"energy, eV": null, "form": "The guest lies 1.86 Å from the nearest site, which is one of Ru.", "guest's nearest atoms' distances, Å": {"Ru": [2.18, 2.18, 2.19, 2.2, 2.2, 2.21]}}}, "hops": [{"from": "A", "to": "B", "in which": "the guest moves 1.6 Å", "top, eV": 0.91}, {"from": "B", "to": "A", "in which": "the guest moves 1.6 Å", "top, eV": 0.91}]}, "notes_on_the_results": {"doubts": ["The fixed cell holds 0.44 eV of strain with the lowest interstitial, and in a larger one its energy would probably be lower by half of that or more.", "The fixed cell holds 0.46 eV of strain with the highest saddle, and in a larger one its energy would probably be lower by half of that or more.", "The fixed cell holds 0.49 eV of strain with the highest saddle of a further direction, and in a larger one its energy would probably be lower by half of that or more."]}, "run_times": ["a perfect crystal, relaxed in r²SCAN in VASP, 3 runs (2 atoms): 57 to 216 s each on 32 vCPUs (AMD EPYC, Intel Xeon).", "a perfect crystal, relaxed in PBEsol in VASP, 2 runs (2 atoms): 61 to 92 s each on 32 vCPUs (AMD EPYC).", "a perfect crystal, relaxed in RPBE in VASP, 2 runs (2 atoms): 104 to 131 s each on 32 vCPUs (AMD EPYC).", "a perfect crystal, relaxed in r²SCAN+rVV10 in VASP, 2 runs (2 atoms): 146 to 169 s each on 32 vCPUs (AMD EPYC, Intel Xeon).", "a reference gas, relaxed in r²SCAN in VASP, with its vibrations (1 atoms): 55 s on 16 vCPUs (AMD EPYC).", "a reference gas, relaxed in PBEsol in VASP, with its vibrations (1 atoms): 25 s on 16 vCPUs (Intel Xeon).", "a reference gas, relaxed in RPBE in VASP, with its vibrations (1 atoms): 31 s on 16 vCPUs (AMD EPYC).", "a reference gas, relaxed in r²SCAN+rVV10 in VASP, with its vibrations (1 atoms): 80 s on 16 vCPUs (Intel Xeon).", "single points in r²SCAN and r²SCAN+rVV10 in VASP, with Bader charges by critic2, and r²SCAN's levels on the fine mesh, 5 runs (96 to 97 atoms): 4,371 to 11,775 s each on 32 vCPUs (AMD EPYC, Intel Xeon).", "a PBEsol single point in VASP, on the coarse mesh, 5 runs (96 to 97 atoms): 1,315 to 3,305 s each on 16 vCPUs (AMD EPYC, Intel Xeon).", "a RPBE single point in VASP, on the coarse mesh, 5 runs (96 to 97 atoms): 2,048 to 3,297 s each on 16 vCPUs (AMD EPYC, Intel Xeon).", "a search for forms and paths with the learned potential PET-OMat-S 1.0, which only proposes structures (97 atoms): 492 s on 8 vCPUs (AMD EPYC).", "a search for forms and paths with the learned potential PET-MAD-S 1.6, which only proposes structures (97 atoms): 947 s on 8 vCPUs (AMD EPYC).", "the choice of the next runs, with any further paths from the learned potential PET-OMat-S 1.0, 5 runs: 1 to 3 s each on 4 vCPUs (AMD EPYC, Intel Xeon).", "a r²SCAN single point in VASP, to screen a proposed structure, 7 runs (97 atoms): 906 to 2,421 s each on 16 vCPUs (AMD EPYC).", "a r²SCAN relaxation in VASP, with the guest's force constants (97 atoms): 4,560 s on 32 vCPUs (AMD EPYC).", "a r²SCAN search for a saddle in VASP, with the guest's force constants and a descent to its ends, 3 runs (97 atoms): 4,412 to 8,544 s each on 32 vCPUs (AMD EPYC, Intel Xeon).", "a r²SCAN search for a saddle in VASP, from an elastic band, with the guest's force constants and a descent to its ends (97 atoms): 33,087 s on 32 vCPUs (AMD EPYC).", "PBEsol single points in VASP, with and without spin, 2 runs (97 atoms): 2,704 to 3,999 s each on 16 vCPUs (AMD EPYC)."]}